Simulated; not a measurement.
{"formula": "AgAl", "space_group": "Pmmn", "property": "plasma frequency and Fermi velocity", "method": {"name": "r²SCAN", "program": "The DFT code and BoltzTraP2 26.3.1", "known_error": "In our tests on 28 metals, its plasma frequencies missed the measured ones by 13% in the median and were mostly too high, most of all in the magnets Fe and FeSn, at 1.7 and 2.6 times the measured."}, "notes": ["BoltzTraP2 interpolated the bands from 1284 irreducible k-points. The sums over the Fermi surface are at 300 K, without spin–orbit coupling. The plasma frequency is Drude's, unscreened. All electrons are taken to have one mean free path λ, which isn't calculated. Correlations that make electrons heavier are left out."], "values": {"plasma_frequency_eV": 6.64, "rms_fermi_velocity_1e5_m_per_s": 11.4, "resistivity_times_mean_free_path_1e-16_ohm_m2": 13.3, "lowest_plasma_frequency_eV": 5.99, "highest_plasma_frequency_eV": 7.07, "resistivity_times_mean_free_path_along_best_axis_1e-16_ohm_m2": 12.0, "resistivity_times_mean_free_path_along_worst_axis_1e-16_ohm_m2": 15.4}, "structure": {"origin_choice": 2, "cell": {"a": 3.05, "b": 3.919, "c": 5.473}, "sites": [["Ag", "2a", 0.25, 0.25, 0.1409], ["Al", "2a", 0.25, 0.25, 0.6334]], "relaxed_in": "r²SCAN", "starting_structure": "a guess, made by putting other elements into another crystal's structure, and relaxing or resizing it with learned potentials"}, "ground_state": {"method": "r²SCAN", "program": "dft", "energy_above_hull_meV_per_atom": 0, "magnetic_order": "none"}, "notes_on_the_results": {"notes": ["The plasma frequency is 7.07 eV along b, 6.81 along a and 5.99 along c, with a root mean square of 6.64. On their own k-mesh, these sums have 0.21 states per eV and atom at the Fermi level.", "The resistivity times λ is 12.0 × 10⁻¹⁶ Ω m² along b, 12.8 along a and 15.4 along c, with a harmonic mean of 13.3."]}, "run_times": {"this_property": ["r²SCAN single point with band energies, 4 runs (4 atoms, 630 k-points): from 8 s (bands at 192 k-points) to 11 s (bands at 320 k-points) on 4 vCPUs (AMD EPYC), summing to 39 s.", "r²SCAN single point with band energies (4 atoms, 630 k-points, bands at 1,284 k-points): 7 s on 16 vCPUs (AMD EPYC).", "BoltzTraP2, band interpolation and Boltzmann transport, 3 runs (4 atoms, 4 bands): from 9 s (192 irreducible k-points) to 13 s (1,284 irreducible k-points) on 4 vCPUs (AMD EPYC), summing to 33 s.", "Together these used 6.7 vCPU-minutes."]}}